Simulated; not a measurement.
{"formula": "Zr2Zn2C", "space_group": "R-3m", "property": "plasma frequency and Fermi velocity", "method": {"name": "r²SCAN", "program": "The DFT code and BoltzTraP2 26.3.1", "known_error": "In our tests on 28 metals, its plasma frequencies missed the measured ones by 13% in the median and were mostly too high, most of all in the magnets Fe and FeSn, at 1.7 and 2.6 times the measured."}, "notes": ["BoltzTraP2 interpolated the bands from 264 irreducible k-points. The sums over the Fermi surface are at 300 K, without spin–orbit coupling. The plasma frequency is Drude's, unscreened. All electrons are taken to have one mean free path λ, which isn't calculated. Correlations that make electrons heavier are left out."], "values": {"plasma_frequency_eV": 3.52, "rms_fermi_velocity_1e5_m_per_s": 5.23, "resistivity_times_mean_free_path_1e-16_ohm_m2": 21.8, "lowest_plasma_frequency_eV": 3.01, "highest_plasma_frequency_eV": 3.75, "resistivity_times_mean_free_path_along_best_axis_1e-16_ohm_m2": 19.6, "resistivity_times_mean_free_path_along_worst_axis_1e-16_ohm_m2": 28.2}, "structure": {"cell": {"a": 3.303, "c": 26.271}, "sites": [["Zr", "6c", 0, 0, 0.382], ["Zn", "6c", 0, 0, 0.1337], ["C", "3a", 0, 0, 0]], "relaxed_in": "r²SCAN", "starting_structure": "a guess, made by putting other elements into a known structure and scaling its cell"}, "ground_state": {"method": "r²SCAN", "program": "dft", "energy_above_hull_meV_per_atom": 185, "magnetic_order": "none"}, "notes_on_the_results": {"notes": ["The plasma frequency is 3.75 eV in the ab plane and 3.01 along c, with a root mean square of 3.52. On their own k-mesh, these sums have 0.29 states per eV and atom at the Fermi level.", "The resistivity times λ is 19.6 × 10⁻¹⁶ Ω m² in the ab plane and 28.2 along c, with a harmonic mean of 21.8."]}, "run_times": {"this_property": ["r²SCAN single point with band energies, 3 runs (5 atoms, 675 k-points): from 9 s (bands at 111 k-points) to 16 s (bands at 320 k-points) on 4 vCPUs (AMD EPYC), summing to 40 s.", "BoltzTraP2, band interpolation and Boltzmann transport, 2 runs (5 atoms, 4 bands): 3 s (111 irreducible k-points) and 4 s (264 irreducible k-points) on 4 vCPUs (AMD EPYC).", "Together these used 3.1 vCPU-minutes."]}}